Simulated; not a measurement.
{"subject": "Segregation of Al to the Σ17 (530)[001] symmetric tilt boundary of Mo (bcc)", "series": ["Guests at the Σ17 (530)[001] symmetric tilt boundary of Mo (bcc), in which the guest changes", "Al at the grain boundaries of Mo (bcc), in which the boundary changes", "Al at the Σ17 (530)[001] symmetric tilt boundary of bcc metals, in which the host changes"], "method": "Plane-wave PAW r²SCAN, at a cutoff of 450 eV, with no spin–orbit coupling, zero-point energy or entropy. The periodic cell has 144 sites and one guest for every 0.87 nm² of the boundary, 9.5 Å from its images. Its size is fixed, and its second boundary, whose atoms are held, is 13.2 Å away. The learned potential PET-MAD proposed forms at the boundary from 22 starts. r²SCAN relaxed 6 of those forms, mostly the likeliest to be lowest. The perfect crystal, in a cell of 128 sites, was searched likewise. The starts had the guest both on sites and in holes, and an atom that it replaces goes to the perfect crystal. A guest beside a vacancy wasn't tried, and a large one may lie lower there. Relaxations ran to 0.015 eV/Å, looser than the program's default, on 4 k-points with a Gaussian smearing of 0.25 eV. Each energy is a single point on 25 k-points, at a smearing of 0.15 eV, with a search for lower electronic states, extrapolated to no smearing. In those the program solves a few k-points and interpolates to the rest, which isn't its default, and the search's trials take a coarser mesh. The other cells' meshes are about as dense. The other methods are such single points on r²SCAN's lowest structures, scaled to their own volume of Mo: PBEsol (300 eV, lengths × 0.9932) and RPBE (300 eV, lengths × 1.008). Neighbours are an element's atoms up to 1.25 times as far as its nearest. A segregation energy is a form's energy less that of the guest's lowest form in the perfect crystal, so a negative one means that the boundary binds it. Whether the guest would dissolve or precipitate isn't tested.", "known_errors": "In our tests on 14 cases in metals, twice the area moved the lowest segregation energy by 0.04 eV on average (6% of the mean size, and at most 0.20 eV), and the change in the work of separation by 0.05 eV on average (5% of the mean size, and at most 0.39 eV). Harder searches on other potentials found a form over 0.05 eV lower, in the bulk or at the boundary, in none of 40 random cases, and on the faces in 1 of 40.", "lab_check": "This sort missed its lab check, of segregation energies in metals. Differences between guests' enthalpies in one metal were off by 0.43 eV, or 139% of their measured size. The median of three of our higher-energy boundaries stood for a polycrystal. Ours is the lowest site's energy at 0 K, while a measurement is made hot, and averages over many sites.", "clean_boundary": {"method": "r²SCAN", "crystal": "bcc", "sigma": 17, "disorientation_deg": 28.07, "energy_J_m2": 2.053, "excess_volume_A": 0.22, "work_of_separation_J_m2": 4.55, "roomiest_hole_radius_A": 2.0, "roomiest_hole_radius_in_the_bulk_A": 1.76, "repeat_in_coincidence_cells": 1, "found_by": "A search of 2,924 trials on interatomic potentials, ranked by the learned PET-MAD, varied the grains' slide, the boundary's number of atoms and its repeat, at the crystal's composition. r²SCAN relaxed the lowest candidates, and this is the lowest of those that ended soundly, or the simplest that ties with it."}, "in_the_perfect_crystal": [{"form": "in place of Mo", "r²SCAN": {"site_without_the_guest": {"neighbours": "14 Mo at a mean 2.91 Å", "Voronoi_volume_A3": 15.6}, "guest_to_neighbours_A": {"Mo": [2.76, 2.76, 2.76, 2.76, 2.76, 2.76, 2.76, 2.76, 3.11, 3.11, 3.11, 3.11, 3.11, 3.11]}, "guest_Voronoi_volume_A3": 15.9, "largest_move_of_the_host_A": 0.04, "guest_Bader_charge_e": 1.03}}], "at_the_boundary": [{"form": "in place of Mo, 3.0 Å from the plane", "such_places_per_nm2": 6.91, "r²SCAN": {"site_without_the_guest": {"neighbours": "14 Mo at a mean 2.93 Å", "Voronoi_volume_A3": 16.2}, "guest_to_neighbours_A": {"Mo": [2.7, 2.74, 2.77, 2.81, 2.83, 2.86, 2.88, 2.94, 2.95, 3.02, 3.12, 3.13, 3.22, 3.22]}, "guest_Voronoi_volume_A3": 16.6, "largest_move_of_the_host_A": 0.22, "guest_Bader_charge_e": 0.93, "segregation_energy_eV": -0.16}}, {"form": "in place of Mo, 0.5 Å from the plane", "such_places_per_nm2": 6.91, "r²SCAN": {"site_without_the_guest": {"neighbours": "8 Mo at a mean 2.73 Å", "Voronoi_volume_A3": 15.9}, "guest_to_neighbours_A": {"Mo": [2.5, 2.52, 2.7, 2.71, 2.81, 2.85, 2.86, 2.97, 2.99, 3.09, 3.09]}, "guest_Voronoi_volume_A3": 16.0, "largest_move_of_the_host_A": 0.14, "guest_Bader_charge_e": 1.06, "segregation_energy_eV": -0.16}}, {"form": "in place of Mo, 1.9 Å from the plane", "such_places_per_nm2": 6.91, "r²SCAN": {"site_without_the_guest": {"neighbours": "14 Mo at a mean 2.96 Å", "Voronoi_volume_A3": 16.7}, "guest_to_neighbours_A": {"Mo": [2.69, 2.7, 2.76, 2.83, 2.87, 2.88, 2.88, 2.92, 3.08, 3.12, 3.12, 3.18, 3.26, 3.27]}, "guest_Voronoi_volume_A3": 17.0, "largest_move_of_the_host_A": 0.13, "guest_Bader_charge_e": 0.9, "segregation_energy_eV": -0.09}}, {"form": "in place of Mo, 1.6 Å from the plane (the tightest site)", "such_places_per_nm2": 6.91, "r²SCAN": {"site_without_the_guest": {"neighbours": "8 Mo at a mean 2.71 Å", "Voronoi_volume_A3": 15.4}, "guest_to_neighbours_A": {"Mo": [2.5, 2.57, 2.69, 2.7, 2.7, 2.73, 2.91, 2.94, 2.98]}, "guest_Voronoi_volume_A3": 15.5, "largest_move_of_the_host_A": 0.11, "guest_Bader_charge_e": 1.13, "segregation_energy_eV": -0.02}}, {"form": "in place of Mo, 0.7 Å from the plane (the roomiest site)", "such_places_per_nm2": 6.91, "r²SCAN": {"site_without_the_guest": {"neighbours": "13 Mo at a mean 2.99 Å", "Voronoi_volume_A3": 17.6}, "guest_to_neighbours_A": {"Mo": [2.7, 2.73, 2.78, 2.78, 2.83, 2.87, 2.96, 3.02, 3.06, 3.16, 3.26, 3.28, 3.37]}, "guest_Voronoi_volume_A3": 17.7, "largest_move_of_the_host_A": 0.2, "guest_Bader_charge_e": 0.86, "segregation_energy_eV": 0.05}}, {"form": "in place of Mo, 3.6 Å from the plane", "such_places_per_nm2": 6.91, "r²SCAN": {"site_without_the_guest": {"neighbours": "13 Mo at a mean 2.88 Å", "Voronoi_volume_A3": 15.5}, "guest_to_neighbours_A": {"Mo": [2.63, 2.68, 2.71, 2.72, 2.76, 2.77, 2.78, 2.83, 3.01, 3.02, 3.12, 3.13, 3.19]}, "guest_Voronoi_volume_A3": 15.7, "largest_move_of_the_host_A": 0.11, "guest_Bader_charge_e": 1.07, "segregation_energy_eV": 0.14}}], "lowest_form": {"segregation_energy_eV": {"r²SCAN": -0.16, "PBEsol": -0.11, "RPBE": -0.13}, "agreement": "The methods agree on the sign. In r²SCAN, PBEsol and RPBE the boundary binds the guest. They span 0.05 eV, or 31% of the largest."}, "cohesion": {"method": "The cell is parted at the weakest cut that was found for the clean boundary (others may be as weak) by 13 Å of vacuum, with a dipole correction, and relaxed. The change in the work of separation is the guest's energy on the faces less that in its lowest form at the boundary (Rice and Wang's measure), so a positive one strengthens it and a negative one embrittles it. This is ideal brittle parting, with no plasticity, and it matters only as far as the guest gathers there. r²SCAN relaxed 4 of the potential's forms on the faces.", "lab_check": "This sort passed its lab check, of the sign of a guest's effect on cohesion in metals. Most of those measurements are loose, and the size of the change is unchecked.", "with_the_guest_in_its_lowest_form_on_or_just_under_either_face": {"form": "in place of Mo, in the outermost plane of a face", "r²SCAN": {"site_without_the_guest": {"neighbours": "7 Mo at a mean 2.79 Å"}, "guest_to_neighbours_A": {"Mo": [2.68, 2.68, 2.72, 2.72, 3.02, 3.11, 3.11, 3.14]}, "largest_move_of_the_host_A": 0.08, "guest_Bader_charge_e": 0.54, "change_in_work_function_eV": 0.02, "segregation_energy_eV": -1.21}, "change_in_work_of_separation_eV_per_guest": {"r²SCAN": -1.05, "PBEsol": -1.11, "RPBE": -0.97}, "at_this_coverage": {"r²SCAN": {"J_m2": -0.19, "percent_of_the_clean_work": -4.3}}, "agreement": "The methods agree on the sign. In r²SCAN, PBEsol and RPBE it lowers the work of separation of the boundary. They span 0.14 eV, or 13% of the largest."}, "with_the_guest_left_where_that_cut_finds_it": "That cut misses the guest, which stays 2.5 Å under a face."}, "structure": {"about": "The lowest form at the boundary, relaxed in r²SCAN, in Å, from the guest outwards. The boundary is normal to z.", "cell": [[9.452, 0.0, 0.0], [4.726, 9.186, 0.0], [0.0, 0.0, 26.369]], "atoms": "Al 0.00 0.00 0.00; Mo 1.50 -2.13 -0.73; Mo -1.57 2.22 0.37; Mo 1.60 2.23 0.36; Mo -1.68 -2.13 -0.72; Mo 1.54 0.58 -2.30; Mo -1.30 -0.50 2.50; Mo -1.64 0.58 -2.29; Mo 0.18 1.72 2.38; Mo -0.20 -2.64 1.31; Mo 1.84 -0.45 2.35; Mo 3.12 0.02 -0.10; Mo -3.13 0.01 -0.09; Mo -0.06 2.70 -1.74; Mo -0.07 -1.56 -2.82; Mo 2.94 -2.68 1.34; Mo -2.96 1.77 2.41; Mo -0.09 -4.31 -1.23; Mo -0.18 4.37 1.00; Mo 3.09 -1.58 -2.85; Mo 3.09 2.75 -1.75; Mo 3.36 1.76 2.42; Mo -3.37 -2.68 1.33; Mo 0.96 -2.83 3.46; Mo -3.21 2.74 -1.75; Mo -3.22 -1.58 -2.85; Mo -0.06 1.12 -4.45; Mo 0.62 -0.20 4.90; Mo -2.19 -2.84 3.47; Mo -0.99 1.96 4.54; Mo -4.47 -0.43 2.30; Mo 4.67 0.58 -2.29; Mo 4.74 2.21 0.36; Mo 1.51 -3.74 -3.38; Mo -4.82 -2.10 -0.70; Mo -1.65 -3.75 -3.38; Mo 1.50 -1.03 -5.01; Mo 1.52 3.29 -3.92; Mo -1.63 3.29 -3.92; Mo -1.65 -1.03 -5.01; Mo 2.98 4.36 1.02; Mo 2.15 1.94 4.55; Mo -3.24 -4.30 -1.23; Mo -2.54 -0.20 4.90; Mo 3.09 1.12 -4.44; Mo 1.00 4.15 3.62; Mo -3.21 1.12 -4.44; Mo -2.14 4.17 3.62; Mo -0.80 -2.36 5.52; Mo 3.77 -0.21 4.89; Mo -0.07 -3.19 -5.53; Mo 2.36 -2.35 5.51; Mo 4.17 4.17 3.58; Mo 4.67 3.28 -3.92; Mo -4.80 -3.75 -3.36; Mo -5.33 -2.82 3.47; Mo 1.53 1.65 -6.59; Mo -1.62 1.65 -6.59; Mo -4.80 -1.03 -5.00; Mo 0.69 2.51 6.59; Mo 3.08 -3.20 -5.54; Mo -3.22 -3.20 -5.54; Mo -0.04 3.85 -6.06; Mo -0.88 0.32 7.12; Mo -3.94 -2.36 5.53; Mo -0.13 -0.47 -7.20; Mo 5.31 1.93 4.54; Mo -2.46 2.51 6.58; Mo 2.27 0.31 7.12; Mo 0.77 -4.55 5.98; Mo 6.12 4.36 1.01; Mo -6.39 -4.30 -1.22; Mo 3.02 -0.47 -7.19; Mo 3.10 3.84 -6.06; Mo -2.38 -4.56 5.99; Mo 0.72 -1.83 7.64; Mo -3.28 -0.47 -7.19; Mo 3.84 2.51 6.59; Mo -4.03 0.31 7.12; Mo -2.43 -1.83 7.64; Mo 1.44 -2.67 -7.66; Mo 4.68 1.65 -6.60; Mo -1.71 -2.67 -7.66; Mo 0.08 2.23 -8.63; Mo -0.85 -4.00 8.18; Mo -0.86 3.04 8.73; Mo 0.72 0.87 9.26; Mo -5.53 -4.55 5.99; Mo 2.30 -4.00 8.18; Mo -3.07 2.23 -8.63; Mo -4.87 -2.67 -7.66; Mo 3.23 2.23 -8.63; Mo -1.54 4.37 -8.29; Mo 1.61 4.37 -8.29; Mo 6.26 3.84 -6.06; Mo 2.29 3.03 8.73; Mo -2.44 0.87 9.26; Mo -5.58 -1.83 7.64; Mo 1.20 0.00 -9.59; Mo -1.95 0.00 -9.59; Mo -0.85 -1.29 9.81; Mo -4.00 -4.00 8.18; Mo -0.33 -2.21 -9.72; Mo 3.87 0.87 9.26; Mo 2.30 -1.29 9.81; Mo 2.82 -2.21 -9.72; Mo 4.76 4.37 -8.29; Mo 4.35 0.00 -9.59; Mo -3.48 -2.21 -9.72; Mo -4.00 -1.29 9.82; Mo 5.44 3.04 8.73; Mo 0.72 -3.46 10.34; Mo -1.12 2.38 -10.76; Mo -2.43 -3.46 10.34; Mo 2.04 2.38 -10.76; Mo 0.71 3.57 10.89; Mo -0.86 1.41 11.43; Mo -2.44 3.57 10.89; Mo 2.29 1.41 11.43; Mo 0.41 4.59 -10.89; Mo 0.74 -0.74 11.95; Mo 3.86 3.57 10.89; Mo 0.87 -2.36 -11.84; Mo 5.19 2.38 -10.76; Mo -0.75 -0.22 -12.19; Mo -2.41 -0.74 11.95; Mo -5.58 -3.46 10.34; Mo -2.28 -2.36 -11.84; Mo 3.56 4.59 -10.89; Mo 2.40 -0.22 -12.19; Mo 3.90 -0.74 11.95; Mo 5.44 1.41 11.43; Mo -3.90 -0.22 -12.19; Mo -0.83 -2.94 12.48; Mo 0.65 1.93 -12.82; Mo 2.33 -2.94 12.48; Mo -2.50 1.93 -12.82; Mo -5.43 -2.36 -11.84; Mo -3.98 -2.94 12.48; Mo 3.80 1.93 -12.82; Mo 6.71 4.59 -10.89; Mo -0.91 4.13 13.09; Mo 2.24 4.13 13.09; Mo 5.39 4.13 13.09"}, "run_times": ["relaxations with the learned potential PET-MAD, which propose the guest's sites, 3 runs (128 to 144 atoms): 83 to 170 s each on 16 vCPUs (AMD EPYC).", "r²SCAN relaxation, 12 runs (128 to 144 atoms): 158 to 1,223 s each on 8 vCPUs (AMD EPYC, Intel Xeon).", "r²SCAN single point, with a search for lower electronic states, in the DFT code, 9 runs (128 to 144 atoms): 340 to 2,908 s each on 16 vCPUs (AMD EPYC, Intel Xeon).", "r²SCAN single point, with a search for lower electronic states, in the DFT code, 2 runs (128 to 144 atoms): 37 to 78 s each on one H200.", "PBEsol stresses of the perfect crystal, for its lattice, in the DFT code (1 atoms): 5 s on 16 vCPUs (AMD EPYC).", "PBEsol single point, with a search for lower electronic states, in the DFT code, 3 runs (128 to 144 atoms): 144 to 408 s each on 16 vCPUs (AMD EPYC).", "RPBE stresses of the perfect crystal, for its lattice, in the DFT code (1 atoms): 4 s on 16 vCPUs (AMD EPYC).", "RPBE single point, with a search for lower electronic states, in the DFT code, 3 runs (128 to 144 atoms): 100 to 856 s each on 16 vCPUs (AMD EPYC).", "PBEsol single point, with a search for lower electronic states, in the DFT code, 2 runs (144 atoms): 24 to 26 s each on one H200.", "RPBE single point, with a search for lower electronic states, in the DFT code, 2 runs (144 atoms): 29 to 32 s each on one H200.", "r²SCAN relaxation, in which at least one calculation stopped for want of memory: 581 s on 8 vCPUs (AMD EPYC).", "r²SCAN relaxation (144 atoms): 20 s on one H200.", "r²SCAN relaxation, 5 runs (144 to 145 atoms): 306 to 522 s each on 16 vCPUs (AMD EPYC, Intel Xeon).", "r²SCAN single point, with a search for lower electronic states, in the DFT code, in which at least one calculation stopped for want of memory: 278 s on 16 vCPUs (Intel Xeon).", "r²SCAN single point, with a search for lower electronic states, in the DFT code (144 atoms): 1,269 s on 32 vCPUs (Intel Xeon).", "PBEsol single point, with a search for lower electronic states, in the DFT code, 2 runs (144 atoms): 28 to 42 s each on one H100.", "RPBE single point, with a search for lower electronic states, in the DFT code, 2 runs (144 atoms): 34 to 41 s each on one H100."]}